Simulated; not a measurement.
{"material": "P6/mmm HfB₂(10-11) on F-43m TaRuSb(110)", "family": "metals on semiconductors and insulators", "design": {"substrate": "TaRuSb", "film": "HfB2", "fit": 1}, "method": "One abrupt interface between two stoichiometric slabs in vacuum, at 0 K, with the film strained to the substrate. Indices are on the axes of each space group's standard setting. Each crystal was relaxed beforehand in r²SCAN+rVV10 in VASP. The learned potential PET-MAD ranked its faces and endings, and with D3 chose the arrangement, and but for magnetic metals and some other magnets set the film's thinning and inner displacements and each slab's far face, which DFT holds as they are. r²SCAN+rVV10 in our DFT code (PAW, 480 eV, dipole correction) relaxed up to 6 Å on each side of the interface, and the same atoms of each slab alone, for up to three pairs of endings. The values are those of the pair with the highest work of separation less the cost of its two cuts, which is the potential's less what the bare slabs gain in DFT. Band edges are those of the unstrained bulk crystals in HSE06, plus any spin–orbit shift from r²SCAN in VASP, lined up by the atoms' potentials in each slab's middle, and followed to the interface along any field there.", "check_against_measurements": {"summary": "The barriers were compared with published measurements on 249 pairs, whatever face was measured and with a pair's two barriers related by its measured gap, and were 0.45 eV off for electrons and 0.53 for holes (root mean square), with the largest misses on wide gaps. Their differences between two substrates under one metal beat predicting none, though for electrons only narrowly without the gaps of over 5 eV, but those between two metals on one substrate didn't: they were 0.44 eV off against 0.38, though 70% of those measured at 0.2 eV or more had the right sign. The works were compared with those of 62 pairs, mostly from liquid drops on ceramics or glass and then raised by 28% (the median by which the solid metals' calculated surface energies exceed their liquids' measured surface tensions), and were 0.76 J/m² too high on average, most of all on nitrides, SiC and diamond, and their differences were worse than predicting none (1.04 against 0.54 J/m²). The dipole is unchecked. Where two metals' barriers were calculated to differ by 0.65 eV or more, the measured difference was typically a third of that, so a ranking of metals is the calculation's, and may not hold in real contacts. The 25 electron barriers that were calculated at 0.6 eV or less, with 1.5 eV or more for holes, were 0.5 eV too low on average. About a fifth of the library was added after this comparison: most of its magnets, ordered alloys and semimetals, every crystal of over 24 atoms, and those with Pr, Nd or a noble gas. Eleven electron barriers with those metals, seven of them Cr's, were then 0.77 eV off, or 0.43 without Cr on BN, which was 2.2 eV too low. Three more were stopped unfinished.", "properties": {"electron barrier": {"bar": "missed, with an error in a change of substrate of 0.63 eV, against a bar of 0.40 and 1.31 for predicting no change", "least_change_taken_as_resolved": "0.65 eV"}, "hole barrier": {"bar": "missed, with an error in a change of substrate of 0.80 eV, against a bar of 0.40 and 1.71 for predicting no change", "least_change_taken_as_resolved": "0.8 eV"}}, "failed": {"a barrier's change between two metals on one substrate": "an error of 0.44 eV, against a bar of 0.40 and 0.38 for predicting no change", "work of separation": "an error in a change of 1.04 J/m², against a bar of 0.45 and 0.54 for predicting no change"}}, "known_limit": "Against measurements of liquid metals on crystals with a gap, this method's works of separation did worse than predicting no change. They are those of ideal, clean faces, and can be many times the measured ones, above all on diamond, SiC and nitrides. Our DFT code often warns that a k-mesh, which is shifted off Γ, lacks the crystal's symmetry. For 107 bulk crystals with that warning, the HSE06 gaps were within 0.1 eV of VASP's. Its effect on the slabs is untested.", "warnings": ["Nothing tests how far the two crystals would react in time, or whether this interface could be grown. Other faces, endings or oxygen contents can give very different values."], "caution": "Some of these results are doubtful; see the notes after them.", "substrate": {"formula": "TaRuSb", "space_group": "F-43m", "lattice_lengths_A": [6.141, 6.141, 6.141], "face": "(110)", "cells_in_the_ending": 1, "outer_planes_before_relaxing": "TaRuSb, TaRuSb at 2.2 Å", "on_the_relaxed_bare_face": "each element's outermost atom lies at a depth of 0.0 Å for Sb, 0.4 Å for Ru and 0.4 Å for Ta", "hse06_gap_eV": 1.25, "r2scan_rvv10_gap_without_spin_orbit_coupling_eV": 0.86, "spin_orbit_coupling_included": true, "bare_ionisation_energy_eV": 4.77, "bare_electron_affinity_eV": 3.52}, "film": {"formula": "HfB2", "space_group": "P6/mmm", "lattice_lengths_A": [3.133, 3.133, 3.475], "face": "(10-11)", "cells_in_the_ending": 1, "outer_planes_before_relaxing": "B, Hf at 0.4 Å, B at 0.7 Å, B at 2.1 Å", "on_the_relaxed_bare_face": "each element's outermost atom lies at a depth of 0.0 Å for B and 0.2 Å for Hf", "note": "The lattice lengths are the unstrained crystal's, and the bare levels the strained film's.", "bare_work_function_eV": 4.33}, "fit": "4 cells of HfB₂(10-11) on 2 of TaRuSb(110), with [1-210] along [001], in 53.3 Å² and 138 atoms; the film is strained by −1.5% and −2.0% in the plane and +0.4% along its normal", "values": {"electron_barrier_eV": 0.73, "hole_barrier_eV": 0.52, "work_of_separation_J_per_m2": 3.28, "shortest_distance_across_A": 2.28, "interface_dipole_eV": 0.08}, "standard_errors": {}, "definitions": {"electron_barrier_eV": "The substrate's conduction edge less the Fermi level.", "hole_barrier_eV": "The Fermi level less the substrate's valence edge.", "work_of_separation_J_per_m2": "The energy to part the interface into two relaxed slabs, with the film still strained.", "shortest_distance_across_A": "The shortest distance between an atom of the substrate and one of the film.", "interface_dipole_eV": "How far joining raises the film's levels against the substrate's, from where a common vacuum level puts them."}, "search": ["the learned potential PET-MAD, with D3's dispersion, relaxed 32 placings, and has a work of separation of 3.77 J/m² for this one", "TaRuSb ends, before relaxing and in one cell of its face, in TaRuSb, TaRuSb at 2.2 Å", "HfB₂ ends, before relaxing and in one cell of its face, in B, Hf at 0.4 Å, B at 0.7 Å, B at 2.1 Å"], "other_endings": [], "bonding": "shortest distance across 2.28 Å (B–Ta, the film's atom first); contacts within 1.17 times their covalent radii and 0.7 Å of both atoms' shortest: B–Ta 9.4 per nm² at 2.28–2.76 Å, B–Ru 3.8 per nm² at 2.35–2.43 Å, B–Sb 3.8 per nm² at 2.50–2.54 Å, Hf–Ru 3.8 per nm² at 2.69–2.70 Å, Hf–Sb 3.8 per nm² at 2.92–3.14 Å, Hf–Ta 1.9 per nm² at 2.98 Å", "structure": {"cell_A": [[0.0, 6.141, 0.0], [-8.684, 0.0, 0.0], [0.0, 0.0, 50.4]], "symbols": "Ta Ru Sb Ta Ru Sb Ta Ru Sb Ta Ru Sb Ta Ru Sb Ta Ru Sb Ta Ru Sb Ta Ru Sb Ta Ru Sb Ta Ru Sb Ta Ru Sb Ta Ru Sb Ta Ru Sb Ta Ru Sb Ta Ru Sb Ta Ru Sb Ta Ru Sb Ta Ru Sb Ta Ru Sb Ta Ru Sb Ta Ru Sb Ta Ru Sb B Hf B B Hf B B Hf B B Hf B B Hf B B Hf B B Hf B B Hf B B Hf B B Hf B B Hf B B Hf B B Hf B B Hf B B Hf B B Hf B B Hf B B Hf B B Hf B B Hf B B Hf B B Hf B B Hf B B Hf B", "substrate_atoms": 66, "positions_from_the_learned_potential_A": [[-4.34, 6.14, 7.94], [-2.17, 4.65, 7.94], [-4.34, 2.97, 7.62], [-2.17, 3.09, 9.91], [-4.34, 1.5, 9.98], [-2.17, 0.02, 10.03], [-4.34, 6.13, 12.17], [-2.17, 4.61, 12.15], [-4.34, 3.07, 12.12], [-2.17, 3.07, 14.3], [-4.34, 1.54, 14.3], [-2.17, 0.0, 14.3], [-4.34, 0.0, 16.47], [-2.17, 4.61, 16.47], [-4.34, 3.07, 16.47], [-2.17, 3.07, 18.65], [-4.34, 1.54, 18.65], [-2.17, 0.0, 18.65], [-4.34, 0.0, 20.82], [-2.17, 4.61, 20.82], [-4.34, 3.07, 20.82], [-2.17, 3.07, 22.99], [-4.34, 1.54, 22.99], [-2.17, 0.0, 22.99], [-4.37, 6.13, 25.17], [-2.17, 4.61, 25.14], [-4.34, 3.06, 25.15], [-2.14, 3.14, 27.25], [-4.39, 1.45, 27.28], [-2.17, 0.06, 27.29], [-4.48, 5.98, 29.55], [-2.08, 4.86, 29.52], [-4.07, 2.92, 29.39], [-8.68, 6.14, 7.94], [-6.51, 4.65, 7.94], [-8.68, 2.97, 7.62], [-6.51, 3.09, 9.91], [-0.0, 1.5, 9.98], [-6.51, 0.02, 10.03], [-8.68, 6.13, 12.17], [-6.51, 4.61, 12.15], [-8.68, 3.07, 12.12], [-6.51, 3.07, 14.3], [0.0, 1.54, 14.3], [-6.51, 0.0, 14.3], [-8.68, 0.0, 16.47], [-6.51, 4.61, 16.47], [-8.68, 3.07, 16.47], [-6.51, 3.07, 18.65], [-8.68, 1.54, 18.65], [-6.51, 0.0, 18.65], [-8.68, 0.0, 20.82], [-6.51, 4.61, 20.82], [-8.68, 3.07, 20.82], [-6.51, 3.07, 22.99], [-8.68, 1.54, 22.99], [-6.51, 0.0, 22.99], [-8.67, 0.01, 25.15], [-6.51, 4.6, 25.16], [-8.67, 3.09, 25.12], [-6.48, 2.96, 27.27], [-0.0, 1.57, 27.26], [-6.6, 6.04, 27.43], [-0.14, 0.37, 29.73], [-6.35, 4.27, 29.46], [-0.03, 3.21, 29.32], [-4.99, 0.65, 42.78], [-3.16, 5.26, 42.51], [-5.6, 5.25, 42.27], [-6.73, 5.25, 40.74], [-4.84, 0.65, 40.36], [-2.96, 5.25, 40.06], [-4.05, 5.25, 38.6], [-6.5, 5.26, 38.25], [-4.6, 0.65, 37.9], [-5.7, 0.65, 36.47], [-3.79, 5.26, 36.12], [-6.24, 5.25, 35.76], [-2.99, 0.65, 34.33], [-5.43, 0.66, 33.99], [-3.53, 5.26, 33.62], [-4.64, 5.28, 32.2], [-2.75, 0.68, 31.81], [-5.16, 0.69, 31.56], [-0.65, 2.18, 42.78], [-7.5, 0.65, 42.51], [-1.26, 0.65, 42.27], [-2.39, 0.65, 40.74], [-0.5, 2.18, 40.36], [-7.3, 0.65, 40.06], [-8.4, 0.65, 38.6], [-2.16, 0.65, 38.25], [-0.26, 2.18, 37.9], [-1.35, 2.18, 36.47], [-8.14, 0.65, 36.11], [-1.9, 0.65, 35.76], [-7.33, 2.18, 34.32], [-1.09, 2.17, 33.98], [-7.87, 0.65, 33.62], [-0.3, 0.63, 32.16], [-7.1, 2.2, 31.78], [-0.85, 2.14, 31.49], [-4.99, 3.72, 42.78], [-3.16, 2.18, 42.51], [-5.6, 2.18, 42.27], [-6.73, 2.18, 40.74], [-4.84, 3.72, 40.36], [-2.96, 2.18, 40.06], [-4.05, 2.18, 38.6], [-6.5, 2.18, 38.25], [-4.6, 3.72, 37.9], [-5.7, 3.72, 36.47], [-3.8, 2.19, 36.12], [-6.24, 2.18, 35.76], [-2.99, 3.72, 34.35], [-5.45, 3.73, 33.99], [-3.54, 2.19, 33.63], [-4.67, 2.21, 32.23], [-2.78, 3.71, 31.89], [-5.24, 3.77, 31.51], [-0.65, 5.25, 42.78], [-7.5, 3.72, 42.51], [-1.26, 3.72, 42.27], [-2.39, 3.72, 40.74], [-0.5, 5.25, 40.36], [-7.3, 3.72, 40.06], [-8.4, 3.72, 38.6], [-2.16, 3.72, 38.25], [-0.26, 5.25, 37.9], [-1.35, 5.25, 36.47], [-8.14, 3.72, 36.11], [-1.89, 3.72, 35.76], [-7.33, 5.25, 34.33], [-1.1, 5.25, 33.98], [-7.88, 3.71, 33.62], [-0.31, 3.69, 32.24], [-7.1, 5.29, 31.86], [-0.88, 5.19, 31.51]], "relaxed_positions_A": [[-4.34, 6.14, 7.94], [-2.17, 4.65, 7.94], [-4.34, 2.97, 7.62], [-2.17, 3.09, 9.91], [-4.34, 1.5, 9.98], [-2.17, 0.02, 10.03], [-4.34, 6.13, 12.17], [-2.17, 4.61, 12.15], [-4.34, 3.07, 12.12], [-2.17, 3.07, 14.3], [-4.34, 1.54, 14.3], [-2.17, 0.0, 14.3], [-4.34, 0.0, 16.47], [-2.17, 4.61, 16.47], [-4.34, 3.07, 16.47], [-2.17, 3.07, 18.65], [-4.34, 1.54, 18.65], [-2.17, 0.0, 18.65], [-4.34, 0.0, 20.82], [-2.17, 4.61, 20.82], [-4.34, 3.07, 20.82], [-2.17, 3.07, 22.99], [-4.34, 1.54, 22.99], [-2.17, 0.0, 22.99], [-4.37, 6.14, 25.18], [-2.17, 4.6, 25.15], [-4.35, 3.06, 25.16], [-2.15, 3.14, 27.28], [-4.4, 1.48, 27.32], [-2.19, 0.04, 27.31], [-4.5, 6.0, 29.6], [-2.04, 4.91, 29.57], [-4.06, 2.99, 29.42], [-8.68, 6.14, 7.94], [-6.51, 4.65, 7.94], [-8.68, 2.97, 7.62], [-6.51, 3.09, 9.91], [-0.0, 1.5, 9.98], [-6.51, 0.02, 10.03], [-8.68, 6.13, 12.17], [-6.51, 4.61, 12.15], [-8.68, 3.07, 12.12], [-6.51, 3.07, 14.3], [0.0, 1.54, 14.3], [-6.51, 0.0, 14.3], [-8.68, 0.0, 16.47], [-6.51, 4.61, 16.47], [-8.68, 3.07, 16.47], [-6.51, 3.07, 18.65], [-8.68, 1.54, 18.65], [-6.51, 0.0, 18.65], [-8.68, 0.0, 20.82], [-6.51, 4.61, 20.82], [-8.68, 3.07, 20.82], [-6.51, 3.07, 22.99], [-8.68, 1.54, 22.99], [-6.51, 0.0, 22.99], [-8.68, 0.01, 25.16], [-6.52, 4.6, 25.16], [-8.68, 3.08, 25.13], [-6.5, 2.98, 27.33], [-0.01, 1.56, 27.3], [-6.58, 6.04, 27.41], [-0.02, 0.27, 29.7], [-6.41, 4.33, 29.5], [-0.07, 3.19, 29.37], [-4.92, 0.68, 42.85], [-3.09, 5.29, 42.58], [-5.54, 5.29, 42.34], [-6.67, 5.29, 40.81], [-4.78, 0.68, 40.43], [-2.89, 5.29, 40.13], [-3.99, 5.29, 38.67], [-6.44, 5.29, 38.32], [-4.53, 0.68, 37.97], [-5.63, 0.68, 36.54], [-3.73, 5.29, 36.18], [-6.19, 5.29, 35.83], [-2.94, 0.69, 34.36], [-5.38, 0.68, 34.03], [-3.49, 5.29, 33.66], [-4.61, 5.3, 32.22], [-2.69, 0.7, 31.84], [-5.12, 0.72, 31.61], [-0.58, 2.22, 42.85], [-7.44, 0.68, 42.58], [-1.19, 0.68, 42.34], [-2.32, 0.68, 40.81], [-0.44, 2.22, 40.43], [-7.23, 0.68, 40.13], [-8.33, 0.68, 38.67], [-2.1, 0.68, 38.32], [-0.19, 2.22, 37.97], [-1.29, 2.22, 36.54], [-8.08, 0.68, 36.17], [-1.85, 0.68, 35.82], [-7.28, 2.22, 34.37], [-1.04, 2.21, 34.03], [-7.84, 0.68, 33.66], [-0.24, 0.66, 32.16], [-7.05, 2.24, 31.82], [-0.81, 2.18, 31.53], [-4.92, 3.75, 42.85], [-3.09, 2.22, 42.58], [-5.54, 2.22, 42.34], [-6.67, 2.22, 40.81], [-4.78, 3.75, 40.43], [-2.89, 2.22, 40.13], [-3.99, 2.22, 38.67], [-6.44, 2.22, 38.32], [-4.53, 3.75, 37.97], [-5.63, 3.75, 36.54], [-3.74, 2.22, 36.18], [-6.18, 2.22, 35.82], [-2.94, 3.76, 34.38], [-5.4, 3.76, 34.03], [-3.5, 2.23, 33.66], [-4.64, 2.24, 32.27], [-2.72, 3.75, 31.9], [-5.2, 3.81, 31.54], [-0.58, 5.29, 42.85], [-7.44, 3.75, 42.58], [-1.19, 3.75, 42.34], [-2.32, 3.75, 40.81], [-0.44, 5.29, 40.43], [-7.23, 3.75, 40.13], [-8.33, 3.75, 38.67], [-2.1, 3.75, 38.32], [-0.19, 5.29, 37.97], [-1.29, 5.29, 36.54], [-8.08, 3.75, 36.18], [-1.84, 3.75, 35.82], [-7.28, 5.29, 34.38], [-1.05, 5.29, 34.02], [-7.83, 3.74, 33.67], [-0.26, 3.73, 32.28], [-7.05, 5.31, 31.93], [-0.85, 5.23, 31.56]], "largest_force_eV_per_A": 0.017}, "notes_on_the_results": {"warnings": ["Alone, the slab of TaRuSb has states deep in its gap, as a face that isn't fully reconstructed does. Its bare levels, the dipole and the work may therefore be far from a real surface's, and so may the line-up where the crystals hardly bond."]}, "run_times": ["structure search with the learned potential PET-MAD and D3 (138 atoms): 153 s on 16 vCPUs (AMD EPYC).", "r²SCAN+rVV10 potentials and edges of a bulk crystal in our DFT code (3 atoms): 5 s on 16 vCPUs (AMD EPYC).", "HSE06 band edges of a bulk crystal in our DFT code (3 atoms): 8 s on 16 vCPUs (AMD EPYC).", "r²SCAN+rVV10 relaxation of a slab in our DFT code, 3 runs (66 to 138 atoms): 84 to 1,402 s each on 16 vCPUs (AMD EPYC, Intel Xeon).", "r²SCAN+rVV10 single point of a slab in our DFT code, 3 runs (66 to 138 atoms): 84 to 558 s each on 16 vCPUs (AMD EPYC, Intel Xeon)."]}